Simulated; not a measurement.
{"series": "Single impacts of Ar at 50 eV on bare Cu(111), along the normal", "what_changes": "the aim", "about": "These values are gathered from the members' own records, and the series may have further members that aren't given here. A pair of members is compared in the methods that have both. The methods disagree on it if two put it in opposite orders, each by more than any stated margin, and it's otherwise too close to tell if one is within that margin. Signs are counted likewise. A percentage is null where the mean size is within the margin. Agreement between methods doesn't show that they're right.", "quantities": [{"quantity": "the share of its energy that the projectile takes away, in %", "methods_and_checks": ["Each value is from one trajectory of a neutral atom into a slab at rest, by Born–Oppenheimer dynamics in VASP in the functional that is named. In r²SCAN this method passed our check against measured scattering and trapping of noble gases on Pt and W, which doesn't test damage or sputtering. The periodic cells are small, which can change what leaves and the damage. Such cells were tested against much larger ones with Ar, on a learned potential. Where either cell lost an atom off its top, both lost as many in about 70%. The counts of broken bonds differed by 28% of their mean. Bonds are judged by distance."], "members": [{"member": "a point 0.1 Å from the highest Cu atom", "note": "In r²SCAN: The Ar is reflected, and keeps 5.21 eV (10.4% of its energy). Nothing else leaves within 531 fs. Once relaxed, atoms of the slab that have moved by over 1 Å: 2 Cu (the deepest began 2.1 Å beneath the host's top), of which 2 took a like atom's place. The furthest move is 2.53 Å. Bonds between its remaining atoms that are broken: 11 Cu–Cu. New ones: 11 Cu–Cu (2.51 to 2.55 Å). That is only a rearrangement, within 0.2 eV of the untouched slab's energy. Its own record lists a doubt.", "r²SCAN": 10.4}, {"member": "a point 0.1 Å from the middle of the widest gap between the top atoms", "note": "In r²SCAN: The Ar is reflected, and keeps 2.97 eV (5.9% of its energy). Nothing else leaves within 411 fs. No bond is left broken or new.", "r²SCAN": 5.9}, {"member": "point 1 of an evenly scattered sequence", "note": "In r²SCAN: The Ar is reflected, and keeps 4.93 eV (9.9% of its energy). Nothing else leaves within 531 fs. Once relaxed, atoms of the slab that have moved by over 1 Å: 3 Cu (the deepest began level with the host's top), of which 2 took a like atom's place. The furthest move is 4.31 Å. Bonds between its remaining atoms that are broken: 18 Cu–Cu. New ones: 13 Cu–Cu (2.32 to 2.60 Å).", "r²SCAN": 9.9, "PBEsol": 8.2, "RPBE": 9.6}, {"member": "point 2 of an evenly scattered sequence", "note": "In r²SCAN: The Ar is reflected, and keeps 2.88 eV (5.8% of its energy). Nothing else leaves within 702 fs. Once relaxed, atoms of the slab that have moved by over 1 Å: 1 Cu (it began 2.1 Å beneath the host's top). The furthest move is 4.95 Å. Bonds between its remaining atoms that are broken: 11 Cu–Cu. New ones: 3 Cu–Cu (2.31 to 2.97 Å). Its own record lists a doubt.", "r²SCAN": 5.8}]}, {"quantity": "the projectile's greatest depth beneath the host's highest atom, in Å", "methods_and_checks": ["Each value is from one trajectory of a neutral atom into a slab at rest, by Born–Oppenheimer dynamics in VASP in the functional that is named. In r²SCAN this method passed our check against measured scattering and trapping of noble gases on Pt and W, which doesn't test damage or sputtering."], "members": [{"member": "a point 0.1 Å from the highest Cu atom", "note": "Its own record lists a doubt.", "r²SCAN": -1.05}, {"member": "a point 0.1 Å from the middle of the widest gap between the top atoms", "r²SCAN": 1.82}, {"member": "point 1 of an evenly scattered sequence", "r²SCAN": -0.52, "PBEsol": -0.49, "RPBE": -0.51}, {"member": "point 2 of an evenly scattered sequence", "note": "Its own record lists a doubt.", "r²SCAN": 0.85}]}, {"quantity": "the greatest kinetic energy of any of the slab's atoms, in eV", "methods_and_checks": ["Each value is from one trajectory of a neutral atom into a slab at rest, by Born–Oppenheimer dynamics in VASP in the functional that is named. In r²SCAN this method passed our check against measured scattering and trapping of noble gases on Pt and W, which doesn't test damage or sputtering."], "members": [{"member": "a point 0.1 Å from the highest Cu atom", "note": "Its own record lists a doubt.", "r²SCAN": 40.36}, {"member": "a point 0.1 Å from the middle of the widest gap between the top atoms", "r²SCAN": 7.8}, {"member": "point 1 of an evenly scattered sequence", "r²SCAN": 24.79, "PBEsol": 24.53, "RPBE": 24.68}, {"member": "point 2 of an evenly scattered sequence", "note": "Its own record lists a doubt.", "r²SCAN": 15.16}]}, {"quantity": "the potential energy at the step with the greatest force on the projectile, in eV", "methods_and_checks": ["Single points in VASP on structures from one r²SCAN trajectory for each member, counted from the slab at rest and the projectile far away. All the methods share those structures, and what an impact leaves is partly chance, so their agreement doesn't make a jump between members a trend. No such energy has been checked against a measurement."], "members": [{"member": "a point 0.1 Å from the highest Cu atom", "note": "Its own record lists a doubt.", "r²SCAN": 31.79, "r²SCAN+rVV10": 31.59, "PBEsol": 30.93, "RPBE": 32.81}, {"member": "a point 0.1 Å from the middle of the widest gap between the top atoms", "r²SCAN": 18.22, "r²SCAN+rVV10": 17.99, "PBEsol": 17.27, "RPBE": 19.61}, {"member": "point 1 of an evenly scattered sequence", "r²SCAN": 23.87, "r²SCAN+rVV10": 23.65, "PBEsol": 23.02, "RPBE": 24.98}, {"member": "point 2 of an evenly scattered sequence", "note": "Its own record lists a doubt.", "r²SCAN": 21.78, "r²SCAN+rVV10": 21.48, "PBEsol": 20.81, "RPBE": 24.03}], "agreement": {"margin": 0.2, "all methods": {"on_each_member's_sign": {"agree": 4, "disagree": 0}, "on_each_pair's_order": {"agree": 6, "disagree": 0}}, "r²SCAN+rVV10 against r²SCAN": {"on_each_member's_sign": {"agree": 4, "disagree": 0}, "on_each_pair's_order": {"agree": 6, "disagree": 0}, "mean_difference": -0.238, "mean_absolute_difference_as_percent_of_the_mean_size": 1.0, "mean_absolute_difference_in_changes_between_members_as_percent_of_their_mean_size": 0.7}, "PBEsol against r²SCAN": {"on_each_member's_sign": {"agree": 4, "disagree": 0}, "on_each_pair's_order": {"agree": 6, "disagree": 0}, "mean_difference": -0.908, "mean_absolute_difference_as_percent_of_the_mean_size": 3.8, "mean_absolute_difference_in_changes_between_members_as_percent_of_their_mean_size": 1.1}, "RPBE against r²SCAN": {"on_each_member's_sign": {"agree": 4, "disagree": 0}, "on_each_pair's_order": {"agree": 6, "disagree": 0}, "mean_difference": 1.44, "mean_absolute_difference_as_percent_of_the_mean_size": 6.0, "mean_absolute_difference_in_changes_between_members_as_percent_of_their_mean_size": 9.3}}}, {"quantity": "the lasting energy of the relaxed slab and of all that left it, in eV", "methods_and_checks": ["Single points in VASP on structures from one r²SCAN trajectory for each member, counted from the slab at rest and the projectile far away. All the methods share those structures, and what an impact leaves is partly chance, so their agreement doesn't make a jump between members a trend. No such energy has been checked against a measurement. The periodic cells are small, which can change what leaves and the damage. Such cells were tested against much larger ones with Ar, on a learned potential. Where either cell lost an atom off its top, both lost as many in about 70%. The counts of broken bonds differed by 28% of their mean. Bonds are judged by distance."], "members": [{"member": "a point 0.1 Å from the highest Cu atom", "note": "One k-point couples the damage to its periodic images, so each method's value includes +0.03 eV, by which a shifted 2×2 mesh changes r²SCAN's on the same structures. Its own record lists a doubt.", "r²SCAN": 0.09, "r²SCAN+rVV10": 0.11, "PBEsol": 0.09, "RPBE": -0.11}, {"member": "a point 0.1 Å from the middle of the widest gap between the top atoms", "note": "No bond is left broken or new."}, {"member": "point 1 of an evenly scattered sequence", "note": "One k-point couples the damage to its periodic images, so each method's value includes +0.22 eV, by which a shifted 2×2 mesh changes r²SCAN's on the same structures.", "r²SCAN": 1.81, "r²SCAN+rVV10": 1.89, "PBEsol": 1.93, "RPBE": 1.37}, {"member": "point 2 of an evenly scattered sequence", "note": "One k-point couples the damage to its periodic images, so each method's value includes +0.32 eV, by which a shifted 2×2 mesh changes r²SCAN's on the same structures. Its own record lists a doubt.", "r²SCAN": 2.02, "r²SCAN+rVV10": 2.17, "PBEsol": 2.24, "RPBE": 1.38}], "agreement": {"margin": 0.3, "all methods": {"on_each_member's_sign": {"agree": 2, "disagree": 0, "too_close_to_tell": 1}, "on_each_pair's_order": {"agree": 2, "disagree": 0, "too_close_to_tell": 1}}, "r²SCAN+rVV10 against r²SCAN": {"on_each_member's_sign": {"agree": 2, "disagree": 0, "too_close_to_tell": 1}, "on_each_pair's_order": {"agree": 2, "disagree": 0, "too_close_to_tell": 1}, "mean_difference": 0.0833, "mean_absolute_difference_as_percent_of_the_mean_size": 6.4, "mean_absolute_difference_in_changes_between_members_as_percent_of_their_mean_size": 6.7}, "PBEsol against r²SCAN": {"on_each_member's_sign": {"agree": 2, "disagree": 0, "too_close_to_tell": 1}, "on_each_pair's_order": {"agree": 2, "disagree": 0, "too_close_to_tell": 1}, "mean_difference": 0.113, "mean_absolute_difference_as_percent_of_the_mean_size": 8.7, "mean_absolute_difference_in_changes_between_members_as_percent_of_their_mean_size": 11.4}, "RPBE against r²SCAN": {"on_each_member's_sign": {"agree": 2, "disagree": 0, "too_close_to_tell": 1}, "on_each_pair's_order": {"agree": 2, "disagree": 0, "too_close_to_tell": 1}, "mean_difference": -0.427, "mean_absolute_difference_as_percent_of_the_mean_size": 32.7, "mean_absolute_difference_in_changes_between_members_as_percent_of_their_mean_size": 22.8}}}]}